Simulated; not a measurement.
{"formula": "Zn2PtO4", "space_group": "P4_322", "property": "phonon spectrum", "method": {"name": "harmonic phonons by finite displacements in r²SCAN", "program": "The DFT code for the forces and phonopy 4.13 for the interpolation, with our own scripts for the force constants and sums", "known_error": "In our tests of r²SCAN on insulators without moments, the highest optical frequency at Γ, without any longitudinal shift, was typically 1.3% from the measured one (91 crystals) and the entropy at 298 K 1.2% (62), with nine in ten within about 6 and 4%, but one soft polar mode was 30% too low."}, "notes": ["The force constants are from frozen waves at 6 distinct wavevectors, on a superlattice that is at least 12 Å across.", "The LO–TO splitting is from Born charges and ε∞ found by perturbation theory with r²SCAN.", "The optical frequencies at Γ are without the shift of the longitudinal modes.", "The sums over the modes are given whether or not the crystal survives to each temperature, and leave out anharmonicity and thermal expansion.", "An instability between the calculated wavevectors could be missed, as could a weak one to a uniform strain.", "The Debye temperature is that of a Debye spectrum with the same mean frequency, and can lie far from the usual one, which rests on the sound waves.", "The dispersion's lines are in the reciprocal axes of the conventional cell, and run from Γ up to the wave that doubles the primitive cell. A point with * is interpolated, which is least sure for the lowest branches, and can make a real mode imaginary. At ζ = 0 the longitudinal modes have their shift for that direction.", "The values leave out spin–orbit coupling.", "The remaining notes are on the crystal's structure and ground state.", "The gap of an oxide of Zn, Cd, In or tetravalent Sn in r²SCAN is often half the real one."], "values": {"has_imaginary_modes": false, "highest_frequency_cm-1": 659, "optical_frequencies_at_gamma_cm-1": [96, 98, 104, 107, 119, 119, 121, 135, 145, 145, 149, 151, 151, 155, 155, 155, 161, 164, 170, 170, 175, 181, 184, 184, 205, 218, 219, 231, 234, 234, 247, 247, 273, 295, 303, 303, 308, 325, 350, 350, 358, 387, 387, 392, 409, 438, 440, 440, 443, 453, 453, 456, 457, 491, 522, 522, 524, 528, 531, 531, 542, 543, 553, 553, 555, 580, 585, 585, 590, 591, 591, 598, 598, 598, 602, 619, 619, 626, 626, 626, 644], "highest_longitudinal_frequency_at_gamma_cm-1": 656, "frequencies_at_zone_boundary_cm-1": {"Z": [55, 55, 56, 56, 102, 102, 116, 116, 118, 118, 136, 136, 139, 139, 151, 151, 158, 158, 161, 161, 163, 163, 168, 168, 180, 180, 204, 204, 223, 223, 234, 234, 235, 235, 267, 267, 292, 292, 313, 313, 328, 328, 365, 365, 395, 395, 410, 410, 428, 428, 440, 440, 454, 454, 459, 459, 502, 502, 521, 521, 531, 531, 536, 536, 556, 556, 560, 560, 585, 585, 586, 586, 598, 598, 598, 598, 608, 608, 620, 620, 634, 634, 643, 643], "X": [65, 73, 78, 84, 107, 111, 111, 113, 118, 129, 130, 137, 143, 143, 145, 149, 153, 154, 155, 160, 163, 166, 174, 185, 190, 194, 204, 210, 215, 223, 225, 227, 237, 244, 251, 268, 296, 299, 326, 328, 339, 356, 357, 371, 375, 387, 394, 404, 405, 422, 446, 449, 449, 458, 465, 465, 503, 509, 513, 514, 522, 527, 536, 536, 539, 549, 569, 579, 580, 583, 583, 591, 592, 595, 597, 598, 600, 615, 620, 622, 628, 633, 646, 658], "R": [70, 70, 76, 76, 101, 101, 104, 104, 116, 116, 142, 142, 147, 147, 149, 149, 155, 155, 168, 168, 172, 172, 178, 178, 197, 197, 200, 200, 205, 205, 227, 227, 235, 235, 270, 270, 309, 309, 316, 316, 353, 353, 359, 359, 381, 381, 399, 399, 413, 413, 444, 444, 451, 451, 458, 458, 504, 504, 514, 514, 529, 529, 534, 534, 549, 549, 574, 574, 581, 581, 589, 589, 595, 595, 599, 599, 606, 606, 620, 620, 629, 629, 657, 657], "M": [84, 90, 98, 98, 100, 101, 101, 116, 140, 142, 142, 142, 143, 148, 148, 148, 158, 158, 159, 162, 173, 173, 176, 185, 189, 190, 199, 202, 202, 222, 222, 230, 234, 245, 245, 270, 313, 323, 336, 336, 354, 360, 360, 372, 372, 391, 396, 396, 397, 428, 428, 430, 449, 449, 458, 461, 488, 518, 523, 523, 527, 527, 541, 541, 550, 554, 556, 556, 582, 584, 584, 588, 588, 592, 598, 598, 602, 611, 611, 627, 630, 630, 637, 640], "A": [100, 100, 104, 104, 106, 106, 112, 112, 122, 122, 131, 131, 132, 132, 146, 146, 155, 155, 167, 167, 180, 180, 187, 187, 200, 200, 204, 204, 209, 209, 218, 218, 240, 240, 255, 255, 321, 321, 324, 324, 362, 362, 376, 376, 382, 382, 385, 385, 415, 415, 430, 430, 452, 452, 459, 459, 506, 506, 518, 518, 534, 534, 535, 535, 547, 547, 570, 570, 574, 574, 584, 584, 589, 589, 602, 602, 604, 604, 621, 621, 633, 633, 642, 642]}, "dispersion_cm-1": {"(ζ, 0, 0)": {"ζ = 0": [0, 0, 0, 96, 98, 104, 107, 119, 120, 121, 135, 145, 147, 149, 151, 152, 155, 155, 161, 162, 164, 170, 171, 175, 181, 184, 185, 205, 218, 219, 231, 234, 237, 247, 255, 273, 295, 303, 306, 308, 325, 350, 350, 358, 387, 390, 392, 409, 438, 440, 441, 443, 453, 456, 457, 473, 491, 521, 522, 524, 528, 531, 536, 542, 543, 553, 555, 575, 580, 585, 588, 590, 591, 591, 598, 598, 602, 616, 619, 626, 626, 627, 644, 656], "ζ = 1/4*": [35, 40, 75, 95, 102, 109, 109, 117, 117, 122, 123, 134, 145, 147, 151, 152, 153, 156, 158, 161, 162, 168, 173, 186, 187, 195, 197, 203, 210, 218, 230, 234, 241, 244, 251, 273, 296, 300, 316, 318, 332, 346, 358, 364, 378, 391, 395, 404, 425, 430, 444, 450, 452, 454, 458, 471, 497, 518, 519, 522, 524, 529, 532, 540, 541, 548, 561, 575, 577, 587, 588, 591, 591, 594, 595, 600, 602, 617, 618, 623, 628, 631, 642, 658], "ζ = 1/2": [65, 73, 78, 84, 107, 111, 111, 113, 118, 129, 130, 137, 143, 143, 145, 149, 153, 154, 155, 160, 163, 166, 174, 185, 190, 194, 204, 210, 215, 223, 225, 227, 237, 244, 251, 268, 296, 299, 326, 328, 339, 356, 357, 371, 375, 387, 394, 404, 405, 422, 446, 449, 449, 458, 465, 465, 503, 509, 513, 514, 522, 527, 536, 536, 539, 549, 569, 579, 580, 583, 583, 591, 592, 595, 597, 598, 600, 615, 620, 622, 628, 633, 646, 658]}, "(ζ, ζ, 0)": {"ζ = 0": [0, 0, 0, 96, 98, 104, 107, 119, 120, 121, 135, 145, 147, 149, 151, 152, 155, 155, 161, 162, 164, 170, 171, 175, 181, 184, 185, 205, 218, 219, 231, 234, 237, 247, 255, 273, 295, 303, 306, 308, 325, 350, 350, 358, 387, 390, 392, 409, 438, 440, 441, 443, 453, 456, 457, 473, 491, 521, 522, 524, 528, 531, 536, 542, 543, 553, 555, 575, 580, 585, 588, 590, 591, 591, 598, 598, 602, 616, 619, 626, 626, 627, 644, 656], "ζ = 1/4*": [55, 57, 97, 97, 105, 108, 112, 113, 118, 129, 129, 133, 141, 141, 143, 153, 155, 158, 159, 161, 165, 165, 174, 190, 191, 194, 201, 204, 207, 214, 229, 235, 239, 240, 253, 272, 300, 304, 324, 328, 340, 344, 360, 367, 376, 388, 398, 399, 422, 430, 433, 441, 449, 459, 462, 462, 497, 516, 519, 523, 526, 528, 535, 543, 543, 546, 564, 567, 574, 584, 586, 591, 592, 594, 596, 598, 601, 616, 619, 623, 629, 632, 640, 656], "ζ = 1/2": [84, 90, 98, 98, 100, 101, 101, 116, 140, 142, 142, 142, 143, 148, 148, 148, 158, 158, 159, 162, 173, 173, 176, 185, 189, 190, 199, 202, 202, 222, 222, 230, 234, 245, 245, 270, 313, 323, 336, 336, 354, 360, 360, 372, 372, 391, 396, 396, 397, 428, 428, 430, 449, 449, 458, 461, 488, 518, 523, 523, 527, 527, 541, 541, 550, 554, 556, 556, 582, 584, 584, 588, 588, 592, 598, 598, 602, 611, 611, 627, 630, 630, 637, 640]}, "(0, 0, ζ)": {"ζ = 0": [0, 0, 0, 96, 99, 104, 107, 119, 119, 121, 140, 145, 145, 149, 151, 151, 155, 155, 158, 161, 164, 170, 170, 181, 184, 184, 184, 205, 218, 219, 231, 234, 234, 247, 247, 273, 301, 303, 303, 308, 325, 350, 350, 358, 387, 387, 409, 411, 438, 440, 440, 443, 453, 453, 456, 463, 491, 521, 521, 524, 528, 531, 531, 542, 553, 553, 555, 563, 583, 585, 585, 591, 591, 598, 598, 598, 602, 619, 619, 626, 627, 627, 644, 645], "ζ = 1/4*": [28, 28, 52, 80, 82, 112, 113, 117, 120, 125, 138, 143, 144, 147, 148, 153, 153, 153, 159, 160, 163, 164, 172, 175, 177, 182, 200, 202, 223, 225, 225, 230, 240, 243, 255, 272, 295, 296, 308, 316, 321, 339, 361, 363, 384, 397, 405, 412, 433, 434, 441, 443, 451, 456, 456, 461, 495, 509, 524, 527, 527, 529, 534, 540, 553, 556, 556, 562, 584, 585, 586, 586, 597, 598, 598, 601, 601, 614, 620, 624, 626, 635, 639, 647], "ζ = 1/2": [55, 55, 56, 56, 102, 102, 116, 116, 118, 118, 136, 136, 139, 139, 151, 151, 158, 158, 161, 161, 163, 163, 168, 168, 180, 180, 204, 204, 223, 223, 234, 234, 235, 235, 267, 267, 292, 292, 313, 313, 328, 328, 365, 365, 395, 395, 410, 410, 428, 428, 440, 440, 454, 454, 459, 459, 502, 502, 521, 521, 531, 531, 536, 536, 556, 556, 560, 560, 585, 585, 586, 586, 598, 598, 598, 598, 608, 608, 620, 620, 634, 634, 643, 643]}}, "density_of_states": {"bin_width_cm-1": 40, "percent_of_modes": [0, 2, 8, 13, 9, 8, 3, 3, 4, 6, 5, 6, 4, 8, 11, 8, 2]}, "mean_frequency_cm-1": 354, "mean_frequency_by_element_cm-1": {"Zn": 182, "Pt": 205, "O": 478}, "debye_temperature_of_the_mean_frequency_K": 680, "widest_gap_cm-1": 19, "branch_groups": [{"branches": 36, "range_cm-1": [0, 273], "kinetic_energy_percent": {"Zn": 63, "Pt": 28}}, {"branches": 20, "range_cm-1": [292, 473], "kinetic_energy_percent": {"O": 91}}, {"branches": 28, "range_cm-1": [488, 659], "kinetic_energy_percent": {"O": 95}}], "zero_point_energy_meV_per_atom": 65.9, "vibrational_free_energy_meV_per_atom": {"50 K": 66, "100 K": 64, "200 K": 55, "298 K": 39, "600 K": -48, "1000 K": -218}, "vibrational_entropy_J_per_K_mol_atoms": {"50 K": 1.2, "100 K": 4.8, "200 K": 12.6, "298 K": 19.5, "600 K": 34.5, "1000 K": 46.6}, "isochoric_heat_capacity_J_per_K_mol_atoms": {"50 K": 2.9, "100 K": 7.8, "200 K": 15.1, "298 K": 19.1, "600 K": 23.2, "1000 K": 24.3}, "isochoric_specific_heat_at_298_K_J_per_g_K": 0.343, "mean_on_site_force_constant_N_per_m": {"Zn": 153, "Pt": 709, "O": 232}, "rms_displacement_along_one_axis_at_298_K_Å": {"Zn": 0.077, "Pt": 0.053, "O": 0.073}, "rms_displacement_along_one_axis_at_0_K_Å": {"Zn": 0.041, "Pt": 0.025, "O": 0.051}, "rms_displacement_by_axis_at_298_K_Å": {"Zn": {"c": 0.077, "perpendicular to c": 0.076}, "Pt": {"c": 0.053, "perpendicular to c": 0.053}, "O": {"c": 0.073, "perpendicular to c": 0.073}}}, "structure": {"cell": {"a": 6.051, "c": 8.512}, "sites": [["Zn", "4a", 0, 0.2298, 0], ["Zn", "4c", 0.2529, 0.2529, 0.625], ["Pt", "4b", 0.5, 0.2449, 0], ["O", "8d", 0.0148, 0.2609, 0.2442], ["O", "8d", 0.2554, 0.4775, 0.013]], "relaxed_in": "r²SCAN", "starting_structure": "a guess, made by putting other elements into another crystal's structure, and relaxing or resizing it with learned potentials"}, "ground_state": {"method": "r²SCAN", "program": "dft", "energy_above_hull_meV_per_atom": 0, "magnetic_order": "none"}, "notes_on_the_results": {"notes": ["The zone's boundary is listed only where a wave doubles the cell. The softest mode there has 50% of its kinetic energy on Pt, 35% on Zn and 15% on O, and moves the atoms mostly perpendicular to c."]}, "run_times": {"this_property": ["r²SCAN single point (28 atoms, 128 k-points): 95 s on 4 vCPUs (Intel Xeon).", "r²SCAN single point, 100 runs: from 17 s (28 atoms, 128 k-points) to 2.1 min (56 atoms, 64 k-points) on 16 vCPUs, summing to 1.7 h.", "r²SCAN DFPT permittivity and Born charges with their ground state (28 atoms, 64 k-points, further k-points of its own for the field's response): 24 s on 16 vCPUs (AMD EPYC).", "phonopy, phonon spectrum and thermal properties from given force constants (28 atoms): 8 s on 4 vCPUs (Intel Xeon).", "phonopy, phonon density of states from given force constants (28 atoms): 2 s on 4 vCPUs (Intel Xeon).", "phonopy, phonon dispersion from given force constants (28 atoms): 2 s on 4 vCPUs (Intel Xeon).", "Together these used 27 vCPU-hours."]}}